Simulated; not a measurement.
{"material": "Pm-3m CsPbBr₃(100) on R-3m Ba₂NF(10-14)", "family": "junctions of semiconductors and insulators", "design": {"substrate": "Ba2NF", "film": "CsPbBr3 Pm-3m", "fit": 1}, "method": "One abrupt interface between two stoichiometric slabs in vacuum, at 0 K, with the film strained to the substrate. Indices are on the axes of each space group's standard setting. Each crystal was relaxed beforehand in r²SCAN+rVV10 in VASP. The learned potential PET-MAD ranked its faces and endings, and with D3 chose the arrangement, and but for magnetic metals and some other magnets set the film's thinning and inner displacements and each slab's far face, which DFT holds as they are. r²SCAN+rVV10 in our DFT code (PAW, 480 eV, dipole correction) relaxed up to 6 Å on each side of the interface, and the same atoms of each slab alone, for up to three pairs of endings. The values are those of the pair with the highest work of separation less the cost of its two cuts, which is the potential's less what the bare slabs gain in DFT. Band edges are those of the unstrained bulk crystals in HSE06, plus any spin–orbit shift, lined up by the atoms' potentials in each slab's middle, and followed to the interface along any field there. The spin–orbit shifts of CsPbBr₃ are HSE06's own, on that build. They're how far the whole zone's edges move, against the mean potential, when the coupling is turned on. The spin–orbit shifts of Ba₂NF are from r²SCAN in VASP.", "check_against_measurements": {"summary": "The valence offsets were compared with published measurements on 103 pairs, whatever face was measured, and the conduction offsets on 40, many of them derived from measured gaps. They were 0.91 and 0.93 eV off (root mean square). Half of the valence offsets were within 0.38 eV, but 19 missed by over 1 eV, and the worst by 3.9 eV. Sorted afterwards, those with a face that is said to be made neutral by a partly filled plane, or with a warning of a field, did no better than predicting no change, and those with a gap of over 6 eV were about 1.2 eV off. The work and the dipole are unchecked. About a fifth of the library was added after this comparison: most of its magnets, ordered alloys and semimetals, every crystal of over 24 atoms, and those with Pr, Nd or a noble gas.", "properties": {"valence offset": {"bar": "missed, with a mean error in a change of 0.92 eV, against a bar of 0.35 and 1.76 for predicting no change", "least_change_taken_as_resolved": "0.95 eV"}, "conduction offset": {"bar": "missed, with a mean error in a change of 0.70 eV, against a bar of 0.35 and 1.42 for predicting no change", "least_change_taken_as_resolved": "0.95 eV"}}}, "known_limit": "Our DFT code often warns that a k-mesh, which is shifted off Γ, lacks the crystal's symmetry. For 107 bulk crystals with that warning, the HSE06 gaps were within 0.1 eV of VASP's. Its effect on the slabs is untested.", "warnings": ["Nothing tests how far the two crystals would react in time, or whether this interface could be grown. Other faces, endings or oxygen contents can give very different values."], "caution": "Some of these results are doubtful; see the notes after them.", "substrate": {"formula": "Ba2NF", "space_group": "R-3m", "lattice_lengths_A": [3.977, 3.977, 19.709], "face": "(10-14)", "cells_in_the_ending": 1, "outer_planes_before_relaxing": "Ba₂NF, Ba₂NF at 2.9 Å", "on_the_relaxed_bare_face": "each element's outermost atom lies at a depth of 0.0 Å for Ba, 0.2 Å for F and 0.4 Å for N", "hse06_gap_eV": 1.84, "r2scan_rvv10_gap_without_spin_orbit_coupling_eV": 1.1, "spin_orbit_coupling_included": true, "bare_ionisation_energy_eV": 2.84, "bare_electron_affinity_eV": 1.0}, "film": {"formula": "CsPbBr3", "space_group": "Pm-3m", "lattice_lengths_A": [5.88, 5.88, 5.88], "face": "(100)", "cells_in_the_ending": 1, "outer_planes_before_relaxing": "PbBr₂, CsBr at 2.9 Å", "on_the_relaxed_bare_face": "each element's outermost atom lies at a depth of 0.0 Å for Br, 0.1 Å for Pb and 3.2 Å for Cs", "note": "The lattice lengths are the unstrained crystal's, and the bare levels the strained film's.", "hse06_gap_eV": 0.8, "r2scan_rvv10_gap_without_spin_orbit_coupling_eV": 1.89, "spin_orbit_coupling_included": true, "bare_ionisation_energy_eV": 5.53, "bare_electron_affinity_eV": 4.73}, "fit": "2 cells of CsPbBr₃(100) on 2 of Ba₂NF(10-14), with [01-1] along [1-210], in 63.7 Å² and 104 atoms; the film is strained by −3.6% and −4.4% in the plane and +1.4% along its normal", "values": {"valence_offset_eV": -0.72, "conduction_offset_eV": -1.76, "work_of_separation_J_per_m2": 0.96, "shortest_distance_across_A": 2.15, "interface_dipole_eV": 1.98, "alignment": "staggered (type II), with the lower conduction edge in CsPbBr₃ and the higher valence edge in Ba₂NF"}, "standard_errors": {}, "definitions": {"valence_offset_eV": "The film's valence edge less the substrate's.", "conduction_offset_eV": "The film's conduction edge less the substrate's.", "work_of_separation_J_per_m2": "The energy to part the interface into two relaxed slabs, with the film still strained.", "shortest_distance_across_A": "The shortest distance between an atom of the substrate and one of the film.", "interface_dipole_eV": "How far joining raises the film's levels against the substrate's, from where a common vacuum level puts them."}, "search": ["the learned potential PET-MAD, with D3's dispersion, relaxed 32 placings of 2 pairs of endings, and has a work of separation of 0.95 J/m² for this one", "Ba₂NF ends, before relaxing and in one cell of its face, in Ba₂NF, Ba₂NF at 2.9 Å", "CsPbBr₃ ends, before relaxing and in one cell of its face, in PbBr₂, CsBr at 2.9 Å"], "other_endings": null, "bonding": "shortest distance across 2.15 Å (Pb–N, the film's atom first); contacts within 1.17 times their covalent radii and 0.7 Å of both atoms' shortest: Pb–N 1.6 per nm² at 2.15 Å, Br–Ba 12.5 per nm² at 3.30–3.69 Å", "structure": {"cell_A": [[7.954, 0.0, 0.0], [0.0, 8.015, 0.0], [0.0, 0.0, 57.6]], "symbols": "Ba N F Ba Ba N F Ba Ba N F Ba Ba N F Ba Ba N F Ba Ba N F Ba Ba N F Ba Ba N F Ba Ba N F Ba Ba N F Ba Ba N F Ba Ba N F Ba Ba N F Ba Ba N F Ba Ba N F Ba Ba N F Ba Cs Br Pb Br Br Cs Br Pb Br Br Cs Br Pb Br Br Cs Br Pb Br Br Cs Br Pb Br Br Cs Br Pb Br Br Cs Br Pb Br Br Cs Br Pb Br Br", "substrate_atoms": 64, "positions_from_the_learned_potential_A": [[0.0, 0.51, 6.7], [1.99, 2.2, 7.05], [2.0, 6.34, 6.89], [3.97, 4.15, 6.93], [1.98, 2.36, 9.59], [3.98, 4.27, 9.61], [3.98, 0.23, 9.49], [1.99, 6.12, 9.71], [0.0, 4.28, 12.41], [1.99, 6.17, 12.49], [1.99, 2.16, 12.49], [3.98, 0.04, 12.57], [1.99, 6.25, 15.24], [3.98, 0.12, 15.32], [3.98, 4.13, 15.32], [1.99, 2.01, 15.4], [0.0, 0.21, 18.06], [1.99, 2.1, 18.14], [1.99, 6.1, 18.14], [3.98, 3.98, 18.22], [1.99, 2.18, 20.88], [3.98, 4.07, 20.96], [3.98, 0.06, 20.96], [1.99, 5.96, 21.04], [0.02, 4.06, 23.63], [1.98, 5.91, 23.84], [1.89, 2.04, 23.8], [4.05, 7.92, 23.82], [2.44, 6.32, 26.66], [7.94, 7.85, 27.1], [7.27, 3.18, 26.11], [1.74, 2.06, 26.76], [3.98, 0.51, 6.7], [5.97, 2.2, 7.05], [5.98, 6.34, 6.89], [7.95, 4.15, 6.93], [5.96, 2.36, 9.59], [7.95, 4.27, 9.61], [0.01, 0.23, 9.49], [5.96, 6.12, 9.71], [3.98, 4.28, 12.41], [5.97, 6.17, 12.49], [5.97, 2.16, 12.49], [7.95, 0.04, 12.57], [5.97, 6.25, 15.24], [7.95, 0.12, 15.32], [7.95, 4.13, 15.32], [5.97, 2.01, 15.4], [3.98, 0.21, 18.06], [5.97, 2.1, 18.14], [5.97, 6.1, 18.14], [7.95, 3.98, 18.22], [5.97, 2.18, 20.88], [7.95, 4.07, 20.96], [7.95, 0.06, 20.96], [5.97, 5.96, 21.04], [3.98, 4.09, 23.77], [6.03, 6.01, 24.01], [6.04, 1.82, 23.57], [0.04, 7.83, 24.08], [6.3, 5.57, 26.58], [3.56, 0.43, 26.2], [4.04, 3.92, 26.77], [5.51, 1.49, 27.24], [3.96, 7.99, 50.24], [3.94, 3.99, 50.9], [3.96, 3.99, 47.97], [5.94, 6.0, 47.64], [1.95, 5.98, 47.65], [3.96, 7.99, 44.84], [3.96, 3.98, 44.84], [3.96, 3.98, 41.86], [5.94, 5.99, 41.86], [1.97, 5.99, 41.86], [3.96, 7.99, 38.88], [3.96, 3.98, 38.88], [3.96, 3.98, 35.9], [5.94, 5.99, 35.9], [1.97, 5.99, 35.9], [4.07, 0.1, 33.11], [3.65, 4.35, 32.78], [3.8, 3.94, 30.02], [4.88, 6.66, 29.32], [0.87, 4.63, 29.05], [7.93, 3.99, 50.24], [7.92, 8.0, 50.9], [7.93, 8.0, 47.97], [1.96, 1.99, 47.64], [5.93, 1.97, 47.65], [7.93, 3.98, 44.84], [7.93, 7.99, 44.84], [7.93, 7.99, 41.86], [1.97, 1.98, 41.86], [5.94, 1.98, 41.86], [7.93, 3.98, 38.88], [7.93, 7.99, 38.88], [7.93, 7.99, 35.9], [1.97, 1.98, 35.9], [5.94, 1.98, 35.9], [7.9, 3.99, 33.24], [7.94, 7.85, 32.95], [0.01, 7.65, 29.24], [2.5, 1.36, 29.94], [6.18, 2.37, 30.4]], "relaxed_positions_A": [[0.0, 0.51, 6.7], [1.99, 2.2, 7.05], [2.0, 6.34, 6.89], [3.97, 4.15, 6.93], [1.98, 2.36, 9.59], [3.98, 4.27, 9.61], [3.98, 0.23, 9.49], [1.99, 6.12, 9.71], [0.0, 4.28, 12.41], [1.99, 6.17, 12.49], [1.99, 2.16, 12.49], [3.98, 0.04, 12.57], [1.99, 6.25, 15.24], [3.98, 0.12, 15.32], [3.98, 4.13, 15.32], [1.99, 2.01, 15.4], [0.0, 0.21, 18.06], [1.99, 2.1, 18.14], [1.99, 6.1, 18.14], [3.98, 3.98, 18.22], [1.99, 2.18, 20.88], [3.98, 4.07, 20.96], [3.98, 0.06, 20.96], [1.99, 5.96, 21.04], [0.0, 4.06, 23.64], [1.96, 5.93, 23.86], [1.86, 2.04, 23.76], [4.04, 7.94, 23.78], [2.45, 6.32, 26.64], [7.93, 7.87, 27.05], [7.26, 3.22, 26.11], [1.74, 2.09, 26.73], [3.98, 0.51, 6.7], [5.97, 2.2, 7.05], [5.98, 6.34, 6.89], [7.95, 4.15, 6.93], [5.96, 2.36, 9.59], [7.95, 4.27, 9.61], [0.01, 0.23, 9.49], [5.96, 6.12, 9.71], [3.98, 4.28, 12.41], [5.97, 6.17, 12.49], [5.97, 2.16, 12.49], [7.95, 0.04, 12.57], [5.97, 6.25, 15.24], [7.95, 0.12, 15.32], [7.95, 4.13, 15.32], [5.97, 2.01, 15.4], [3.98, 0.21, 18.06], [5.97, 2.1, 18.14], [5.97, 6.1, 18.14], [7.95, 3.98, 18.22], [5.97, 2.18, 20.88], [7.95, 4.07, 20.96], [7.95, 0.06, 20.96], [5.97, 5.96, 21.04], [3.98, 4.07, 23.78], [6.0, 6.0, 23.99], [6.03, 1.83, 23.58], [0.05, 7.86, 24.1], [6.29, 5.6, 26.56], [3.55, 0.47, 26.16], [4.04, 3.94, 26.79], [5.52, 1.52, 27.2], [3.95, 8.05, 50.12], [3.94, 4.04, 50.78], [3.95, 4.04, 47.84], [5.93, 6.05, 47.52], [1.95, 6.03, 47.53], [3.95, 8.04, 44.72], [3.95, 4.04, 44.72], [3.95, 4.04, 41.74], [5.94, 6.04, 41.74], [1.96, 6.04, 41.74], [3.95, 8.04, 38.76], [3.95, 4.04, 38.76], [3.95, 4.04, 35.77], [5.94, 6.04, 35.77], [1.96, 6.04, 35.77], [4.08, 0.12, 32.97], [3.68, 4.35, 32.7], [3.81, 3.97, 29.92], [4.89, 6.71, 29.33], [0.86, 4.66, 29.07], [7.93, 4.04, 50.12], [7.91, 8.05, 50.78], [7.93, 8.05, 47.84], [1.96, 2.04, 47.52], [5.92, 2.02, 47.53], [7.93, 4.04, 44.72], [7.93, 8.04, 44.72], [7.93, 8.04, 41.74], [1.96, 2.03, 41.74], [5.94, 2.03, 41.74], [7.93, 4.04, 38.76], [7.93, 8.04, 38.76], [7.93, 8.04, 35.77], [1.96, 2.03, 35.77], [5.94, 2.03, 35.77], [7.91, 4.04, 33.08], [7.96, 7.91, 32.87], [0.01, 7.67, 29.19], [2.49, 1.38, 29.88], [6.18, 2.34, 30.37]], "largest_force_eV_per_A": 0.053}, "notes_on_the_results": {"warnings": ["The joined cell has rearranged, moving an atom of Br in CsPbBr₃ by 1.9 Å, and another search could end elsewhere.", "The comparison with measurements had no search of the whole zone, and took every spin–orbit shift from r²SCAN, so it doesn't test how the edges of CsPbBr₃ are found here."], "why_null": "Values of other_endings that aren't known to be sound are left out."}, "run_times": ["structure search with the learned potential PET-MAD and D3 (104 atoms): 131 s on 16 vCPUs (AMD EPYC).", "r²SCAN+rVV10 potentials and edges of a bulk crystal in our DFT code, 2 runs (4 to 5 atoms): 4 to 5 s each on 16 vCPUs (AMD EPYC).", "HSE06 band edges of a bulk crystal in our DFT code, 2 runs (4 to 5 atoms): 5 to 9 s each on 16 vCPUs (AMD EPYC).", "r²SCAN+rVV10 relaxation of a slab in our DFT code, 5 runs (40 to 104 atoms): 24 to 352 s each on 16 vCPUs (Intel Xeon).", "r²SCAN+rVV10 single point of a slab in our DFT code, 5 runs (40 to 104 atoms): 39 to 441 s each on 16 vCPUs (AMD EPYC, Intel Xeon).", "HSE06 band edges of Ba₂NF, at listed points and over the zone, in our DFT code (4 atoms): 12 s on 16 vCPUs (Intel Xeon).", "HSE06 band edges of CsPbBr₃, at listed points and over the zone, in our DFT code (5 atoms): 12 s on 16 vCPUs (Intel Xeon).", "HSE06 band edges of CsPbBr₃ over the zone, without and with spin–orbit coupling, each started from r²SCAN, in our DFT code (5 atoms): 129 s on 16 vCPUs (Intel Xeon)."]}